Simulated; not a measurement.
{"film": "amorphous In–Ga oxide (In:Ga = 2:1)", "defect": "one F in place of an O", "series": "F atoms in place of O in amorphous In–Ga oxide (In:Ga = 2:1), from site to site", "method": "Plane-wave PAW DFT in our DFT code, at the one k-point (¼, ¼, ¼) and at the film's own fixed lattice. r²SCAN found the structures, with the middle of a smooth cutoff at 330 eV in the searches and then at 540 eV. HSE06, DD-PBE0 and HISS are single points at those structures, at 510 eV. DD-PBE0 has 1/ε∞ = 0.259 of exact exchange, by the film's calculated ε∞, and HISS is a double range-separated hybrid. An even number of electrons was relaxed without spin, and then tested for a lower magnetic state in r²SCAN, but not in the hybrids. \"HSE06, relaxed\" is no single point, but has each structure converged again in HSE06. At each charge DFT relaxed starting structures about the site. Where a first round of those gave a form of the wanted sort, with an even number of electrons, a learned potential proposed more. The lowest form of that sort was taken, which needn't be the lowest in the cell. Where hops were searched, it then settled, step by step, into any lower minimum that it reaches with its charge kept, either over less than 0.2 eV or, if that minimum is no hop away, by a way no higher than its lowest hop. The film wasn't annealed about it. At +1 it's the ion F⁻ at the chosen O's site, or within 2.5 Å of it. At −1, r²SCAN searched for a form that traps two further electrons on metals, of which one lies within 4.2 Å of that site or of the ion. Where there is none, or the level (+1/−1) lies over the conduction edge, it's a shallow donor as far as this search shows, and any such trap is at most metastable. Its starts had the ion at or beside its site, so that form and level are for an ion that has had no time to diffuse away. Parting into a neutral vacancy and a distant ion is often lower, and is estimated apart, where both were calculated. That adds the vacancy's formation energy to that of the added ion that is its cell's lowest in r²SCAN, with no interaction or barrier. Charge 0 wasn't searched, since all three traps of one electron that we tested gave it to the band in a larger cell. A hop moves the defect by over 1.5 Å, or changes which anions are bonded to each other. It keeps its charge all the way, and in r²SCAN has a barrier back of at least 0.15 eV. Ways on which the charge leaves for a band weren't aimed at, and don't count. A move of under 2.5 Å counts only if the ion both loses a metal and gains one. Changing places with an O was hardly searched. A hop may only cross the void that it's in, and leaving that can take several times as much, so the lowest doesn't show how mobile it is. Its hops were aimed at places between the film's atoms. Most leave its own site vacant, though an O may move in. Those by way of a second vacancy, which may be far lower, weren't searched. A hop's barrier is r²SCAN's highest saddle over the start, with no zero-point energy or correction for images. Where it has several, those within 0.1 eV of that one were tested too, and some lower ones, as where its prefactor is large. Its rate adds the waiting time over any of them that lengthens the wait by a quarter or more in some method. An untested one may still be the slowest. A rate is along that one way, and counts no time in any minimum but the start. A hop's end may fall further. A single hop may be undone, so these aren't the activation energies of diffusion. Climbing-image nudged elastic bands (NEBs) ran towards the likeliest neighbouring minima. A saddle was sought at each hump, and any that converged was relaxed down both sides, until saddles, or NEBs with no hump, joined the two ends, or a few rounds had run. The lowest hops found are given, with each sort of end in turn. Rates are from harmonic transition-state theory with quantum modes and no thermal expansion, times Skodje and Truhlar's tunnelling factor for a parabolic barrier. A prefactor is one saddle's rate divided by exp(−barrier/kT), so it includes the zero-point energy, which the barrier leaves out. Every method's rate has r²SCAN's prefactor, in which any other mode within 15 cm⁻¹ of zero counts as 15. The modes are the whole cell's, at the lower cutoff. Structures and charges are r²SCAN's. A way that was still unjoined after a few rounds of NEBs was dropped, unless those put it under every joined hop, in which case more were run. In, Ga and Zn count as bonded to O, F or N within 2.65, 2.35 and 2.5 Å, and to Cl within 0.35 more. Two anions are bonded within 2.1 Å, or 2.3 with Cl. A metal's count of O leaves out an added O₂. Its bond to O is broken or made if it passes that length by 0.15 Å on both sides.", "film's_making": "The film is modelled by 8 cubic, periodic and stoichiometric cells of 180 atoms, with no surface and no hydrogen of their own. A learned potential cooled each from a melt, at 10 K/ps from 1,900 to 700 K, at no pressure. r²SCAN relaxed the cells to zero pressure, though a cube keeps a shear stress of about 1 GPa, and aged them: it put a vacancy (neutral, and +2) or a proton at each O, or a hydride beside each metal atom, relaxed, undid that and relaxed again, and kept any form that was over 0.04 eV lower with no O–O or metal–metal bond. A wider search can still find lower ones. A sputtered or ALD film isn't made so, and its structure may differ.", "known_errors": "At 14 sites of seven such defects in two compositions, r²SCAN's search was repeated with about twice the starts and paths. Two, of F and Cl in an O's place, found lower starts and hadn't ended. Of the others' 14 lowest barriers, eight stayed within 0.05 eV, and six fell, by 3 to 23%, so a lower hop is often missed. Converged again in cells four times as large, in r²SCAN at the lower cutoff, 13 barriers moved by 0.06 eV (root mean square; 4% of their mean), and one of them by about 20%. Another, which moves 26 atoms, didn't converge there. At the same structures, 94 r²SCAN barriers, none of them O₂'s, differed in VASP by 0.05 eV (root mean square; 4% of their mean), and the oxide ion's by 9%. Against the RPA at the same structures, 131 barriers of F, Cl, N₂ and the oxide ion differed by 8% in r²SCAN, 4% in HSE06, 5% in DD-PBE0 and 14% in HISS (root mean squares, over their mean of 1.3 eV). These defects' prefactors weren't tested, and nor was the harmonic approximation.", "lab_check": "We know of no measured barrier or rate that is surely this defect's, so these values are unchecked.", "cell": {"atoms": "In48 Ga24 O108", "side_Å": 13.21, "film's_density_g/cm³": 6.44}, "site": "cell 7, site 137 (In4), an O that was chosen at random, apart from its cell's others", "charges": [{"charge": "+1", "start": {"it_is": "a fluoride ion", "its_anions": [{"atom": "F", "its_metals_(and_how_many_O_each_has)": "In at 2.14 Å (5 O), In at 2.19 Å (5 O)", "Bader_charge_e": -0.78}]}, "search": "72 relaxations at neighbouring places, 42 NEBs and 39 saddles, some of which may be the same", "hops": [{"hop": "F moves to another place", "its_move_Å": 1.57, "its_metals": {"kept": "In", "lost": "In", "gained": "In"}, "from_its_site_at_the_start_and_the_end_Å": [2.7, 3.8], "an_O_ends_within_1_Å_of_where_it_was": false, "saddles_on_the_way": 1, "at_the_highest": "a rearrangement on the way", "film's_change": {"furthest_move": "O by 2.00 Å", "move_over_0.5_Å": "7 O, 1 F and 2 In", "bonds_broken": "5 In–O and 1 Ga–O", "bonds_made": "2 In–O and 4 Ga–O"}, "saddle": {"its_unstable_mode_moves_most": "O", "its_anions": [{"atom": "F", "its_metals_(and_how_many_O_each_has)": "In at 2.08 Å (5 O), In at 2.40 Å (5 O)", "Bader_charge_e": -0.78}], "moving_O's_metals": "Ga at 1.93 Å (5 O), In at 2.02 Å (6 O), In at 2.07 Å (5 O)", "atoms_within_3.5_Å_of_the_moving_O_xyz": "O 0.00 0.00 0.00; Ga 1.34 -0.24 1.36; In -0.25 1.20 -1.61; In -0.27 -1.97 -0.59; O -0.20 -0.43 2.50; O 2.26 -1.45 0.17; O -0.55 -0.99 -2.50; O 2.34 1.31 0.88; O -0.56 2.18 1.86; Ga -1.73 0.61 2.34; O -1.85 2.36 -0.69; In 2.99 -0.14 -1.28; O -0.11 -3.04 1.17; F -3.30 -0.28 -0.43; O 1.86 1.06 -2.60", "imaginary_wavenumber_cm⁻¹": 60}, "end": {"it_is": "a fluoride ion", "its_anions": [{"atom": "F", "its_metals_(and_how_many_O_each_has)": "In at 2.12 Å (5 O), In at 2.31 Å (5 O)", "Bader_charge_e": -0.78}]}, "end_over_the_start_eV": {"r²SCAN": 0.32, "HSE06": 0.46, "DD-PBE0": 0.47, "HISS": 0.64, "HSE06, relaxed": 0.46}, "barrier_eV": {"r²SCAN": 0.53, "HSE06": 0.61, "DD-PBE0": 0.62, "HISS": 0.79, "HSE06, relaxed": 0.64}, "barrier's_range_across_methods": {"eV": 0.26, "percent_of_their_mean": 41}, "repeats": [{"method": "Exact exchange with RPA correlation in our DFT code, on r²SCAN's orbitals, with a screening cutoff of 200 eV and at the same k-point and structures. The program warns of so coarse a mesh, but in one InGaZnO₄ cell a 2×2×2 one moved a level and two barriers of vacancies or H by under 0.01 eV (about 1% of a barrier).", "barrier_eV": 0.59}], "zero-point_change_eV": -0.05, "rates": {"100 °C": {"prefactor_THz": 5.8, "log10_of_the_rate_per_second": {"r²SCAN": 5.7, "HSE06": 4.6, "DD-PBE0": 4.4, "HISS": 2.1, "HSE06, relaxed": 4.1}, "range_in_decades": 3.5}, "250 °C": {"prefactor_THz": 4.9, "log10_of_the_rate_per_second": {"r²SCAN": 7.6, "HSE06": 6.8, "DD-PBE0": 6.7, "HISS": 5.1, "HSE06, relaxed": 6.5}, "range_in_decades": 2.5}, "400 °C": {"prefactor_THz": 4.5, "log10_of_the_rate_per_second": {"r²SCAN": 8.7, "HSE06": 8.1, "DD-PBE0": 8.0, "HISS": 6.8, "HSE06, relaxed": 7.8}, "range_in_decades": 2.0}}}], "barriers_of_the_other_hops_that_were_found,_in_r²SCAN_at_the_lower_cutoff_eV": [1.93, 2.0, 2.63, 2.78, 3.04, 3.23, 3.33, 3.52, 3.7], "notes": ["While its hops were searched, it settled 0.57 eV under the first search's lowest form, in r²SCAN, and they start from there."]}], "note_on_the_runs": "A run of rough relaxations has up to four, with the time of all and the steps of the longest.", "run_times": ["rough r²SCAN relaxations of a search, in our DFT code, 20 runs (180 atoms): 272 to 1,862 s each on 4 vCPUs (AMD EPYC, Intel Xeon).", "rough r²SCAN bands, with their saddles and descents, in our DFT code, 42 runs (180 atoms): 356 to 5,506 s each on 4 vCPUs (AMD EPYC, Intel Xeon).", "r²SCAN saddle search and single point, in our DFT code (180 atoms): 218 s on 8 vCPUs (AMD EPYC).", "single points in HSE06, DD-PBE0, HISS, with the search for lower states, in our DFT code, 2 runs (180 atoms): 49 to 51 s each on one H100.", "HSE06 saddle search and single point, in our DFT code (180 atoms): 36 s on one H100.", "r²SCAN relaxation and single point, in our DFT code (180 atoms): 233 s on 8 vCPUs (AMD EPYC).", "HSE06 relaxation and single point, in our DFT code (180 atoms): 29 s on one H100.", "the whole cell's rough r²SCAN force constants, by finite differences, in our DFT code, 2 runs (180 atoms): 243 to 274 s each on one H100.", "single point with r²SCAN, then the RPA, in our DFT code, 2 runs (180 atoms): 322 to 327 s each on one H100."]}